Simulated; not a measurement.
{"material": "Pm-3m NiAl(110) on F-43m GaN(110)", "family": "metals on semiconductors and insulators", "design": {"substrate": "GaN F-43m", "film": "NiAl", "fit": 1}, "method": "One abrupt interface between two stoichiometric slabs in vacuum, at 0 K, with the film strained to the substrate. Each crystal was relaxed beforehand in r²SCAN+rVV10 in VASP. The learned potential PET-MAD ranked its faces and endings, and with D3 chose the arrangement, and but for a ferromagnet set the film's thinning and inner displacements and each slab's far face, which DFT holds as they are. r²SCAN+rVV10 in our DFT code (PAW, 480 eV, dipole correction) relaxed up to 6 Å on each side of the interface, and the same atoms of each slab alone, for up to three pairs of endings. The values are those of the pair with the highest work of separation less what its two cuts cost in the potential. Band edges are those of the unstrained bulk crystals in HSE06, plus any spin–orbit shift from r²SCAN in VASP, lined up by the atoms' potentials in each slab's middle, and followed to the interface along any field there.", "check_against_measurements": {"summary": "The barriers were compared with published measurements on 249 pairs, whatever face was measured and with a pair's two barriers related by its measured gap, and were 0.45 eV off for electrons and 0.53 for holes (root mean square), with the largest misses on wide gaps. Their differences between two substrates under one metal beat predicting none, though for electrons only narrowly without the gaps of over 5 eV, but those between two metals on one substrate didn't: they were 0.44 eV off against 0.38, though 70% of those measured at 0.2 eV or more had the right sign. The works were compared with those of 62 pairs, mostly from liquid drops on ceramics or glass and then raised by 28% (the median by which the solid metals' calculated surface energies exceed their liquids' measured surface tensions), and were 0.76 J/m² too high on average, most of all on nitrides, SiC and diamond, and their differences were worse than predicting none (1.04 against 0.54 J/m²). The dipole is unchecked. Where two metals' barriers were calculated to differ by 0.65 eV or more, the measured difference was typically a third of that, so a ranking of metals is the calculation's, and may not hold in real contacts. The 25 electron barriers that were calculated at 0.6 eV or less, with 1.5 eV or more for holes, were 0.5 eV too low on average. About a fifth of the library was added after this comparison: most of its magnets, ordered alloys and semimetals, every crystal of over 24 atoms, and those with Pr, Nd or a noble gas. Eleven electron barriers with those metals, seven of them Cr's, were then 0.77 eV off, or 0.43 without Cr on BN, which was 2.2 eV too low. Three more were stopped unfinished.", "properties": {"electron barrier": {"bar": "missed, with an error in a change of substrate of 0.63 eV, against a bar of 0.40 and 1.31 for predicting no change", "least_change_taken_as_resolved": "0.65 eV"}, "hole barrier": {"bar": "missed, with an error in a change of substrate of 0.80 eV, against a bar of 0.40 and 1.71 for predicting no change", "least_change_taken_as_resolved": "0.8 eV"}}, "failed": {"a barrier's change between two metals on one substrate": "an error of 0.44 eV, against a bar of 0.40 and 0.38 for predicting no change", "work of separation": "an error in a change of 1.04 J/m², against a bar of 0.45 and 0.54 for predicting no change"}}, "known_limit": "Against measurements of liquid metals on crystals with a gap, this method's works of separation did worse than predicting no change. They are those of ideal, clean faces, and can be many times the measured ones, above all on diamond, SiC and nitrides. Our DFT code often warns that a k-mesh, which is shifted off Γ, lacks the crystal's symmetry. For 107 bulk crystals with that warning, the HSE06 gaps were within 0.1 eV of VASP's. Its effect on the slabs is untested.", "warnings": ["Nothing tests whether the two crystals would react, or whether this interface could be grown. Other faces, endings or oxygen contents can give very different values."], "substrate": {"formula": "GaN", "space_group": "F-43m", "lattice_lengths_A": [4.497, 4.497, 4.497], "face": "(110)", "cells_in_the_ending": 1, "outer_planes_before_relaxing": "GaN, GaN at 1.6 Å", "hse06_gap_eV": 3.0, "spin_orbit_coupling_included": true, "bare_ionisation_energy_eV": 6.66, "bare_electron_affinity_eV": 3.66}, "film": {"formula": "NiAl", "space_group": "Pm-3m", "lattice_lengths_A": [2.857, 2.857, 2.857], "face": "(110)", "cells_in_the_ending": 1, "outer_planes_before_relaxing": "NiAl, NiAl at 2.0 Å", "bare_work_function_eV": 4.8}, "fit": "4 cells of NiAl(110) on 3 of GaN(110), with [001] along [1-1-2], in 42.9 Å² and 120 atoms; the film is strained by −3.6% and −3.6% in the plane and +2.1% along its normal", "values": {"electron_barrier_eV": 1.07, "hole_barrier_eV": 1.94, "work_of_separation_J_per_m2": 1.89, "shortest_distance_across_A": 1.93, "interface_dipole_eV": 0.07}, "standard_errors": {}, "definitions": {"electron_barrier_eV": "The substrate's conduction edge less the Fermi level.", "hole_barrier_eV": "The Fermi level less the substrate's valence edge.", "work_of_separation_J_per_m2": "The energy to part the interface into two relaxed slabs, with the film still strained.", "shortest_distance_across_A": "The shortest distance between an atom of the substrate and one of the film.", "interface_dipole_eV": "How far joining raises the film's levels against the substrate's, from where a common vacuum level puts them."}, "search": ["the learned potential PET-MAD, with D3's dispersion, relaxed 32 placings, and has a work of separation of 1.89 J/m² for this one", "GaN ends, before relaxing and in one cell of its face, in GaN, GaN at 1.6 Å", "NiAl ends, before relaxing and in one cell of its face, in NiAl, NiAl at 2.0 Å"], "other_endings": [], "bonding": "shortest distance across 1.93 Å (Al–N, the film's atom first); contacts within 1.17 times their covalent radii and 0.7 Å of both atoms' shortest: Al–N 4.7 per nm² at 1.93 Å, Ni–N 2.3 per nm² at 2.07 Å, Ni–Ga 9.3 per nm² at 2.39–2.87 Å, Al–Ga 4.7 per nm² at 2.58–2.61 Å", "structure": {"cell_A": [[3.18, 4.497, 0.0], [-6.359, 4.497, 0.0], [0.0, 0.0, 43.2]], "symbols": "Ga N Ga N Ga N Ga N Ga N Ga N Ga N Ga N Ga N Ga N Ga N Ga N Ga N Ga N Ga N Ga N Ga N Ga N Ga N Ga N Ga N Ga N Ga N Ga N Ga N Ga N Ga N Ga N Ga N Ga N Ga N Ga N Ga N Ga N Ga N Ga N Ni Al Ni Al Ni Al Ni Al Ni Al Ni Al Ni Al Ni Al Ni Al Ni Al Ni Al Ni Al Ni Al Ni Al Ni Al Ni Al Ni Al Ni Al Ni Al Ni Al Ni Al Ni Al Ni Al Ni Al", "substrate_atoms": 72, "positions_from_the_learned_potential_A": [[-1.59, 6.96, 6.82], [-3.18, 3.36, 6.59], [-3.18, 4.51, 8.15], [-1.59, 5.61, 8.19], [-1.59, 6.75, 9.8], [-3.18, 7.88, 9.77], [-3.18, 4.5, 11.36], [-1.59, 5.62, 11.36], [-1.59, 6.74, 12.95], [-3.18, 7.87, 12.95], [-0.0, 4.5, 14.54], [-1.59, 5.62, 14.54], [-1.59, 6.74, 16.13], [-3.18, 3.37, 16.13], [-3.18, 4.5, 17.72], [-1.59, 5.62, 17.72], [-1.59, 6.75, 19.29], [-3.18, 7.87, 19.31], [-3.19, 4.51, 20.86], [-1.59, 5.61, 20.86], [-1.62, 6.76, 22.4], [-3.2, 7.85, 22.44], [-3.16, 4.43, 23.93], [-1.69, 5.7, 23.98], [1.59, 2.47, 6.82], [-3.18, 7.86, 6.59], [0.0, 0.02, 8.15], [-4.77, 5.61, 8.19], [1.59, 2.26, 9.8], [0.0, 3.38, 9.77], [0.0, 0.0, 11.36], [-4.77, 5.62, 11.36], [1.59, 2.25, 12.95], [0.0, 3.37, 12.95], [-3.18, 4.5, 14.54], [-4.77, 5.62, 14.54], [1.59, 2.25, 16.13], [-3.18, 7.87, 16.13], [0.0, 0.0, 17.72], [-4.77, 5.62, 17.72], [1.59, 2.25, 19.32], [0.0, 3.37, 19.32], [-0.01, 0.01, 20.88], [-4.78, 5.63, 20.92], [1.57, 2.25, 22.55], [-0.01, 3.41, 22.54], [-3.13, 8.87, 24.05], [-4.75, 5.55, 24.08], [-1.59, 2.47, 6.82], [0.0, 3.36, 6.59], [0.0, 4.51, 8.15], [1.59, 5.61, 8.19], [-1.59, 2.26, 9.8], [-3.18, 3.38, 9.77], [-0.0, 4.5, 11.36], [-1.59, 1.12, 11.36], [-1.59, 2.25, 12.95], [-3.18, 3.37, 12.95], [3.18, 4.5, 14.54], [1.59, 5.62, 14.54], [-1.59, 2.25, 16.13], [-0.0, 3.37, 16.13], [-0.0, 4.5, 17.72], [-1.59, 1.12, 17.72], [-1.59, 2.25, 19.31], [-3.18, 3.37, 19.3], [0.01, 4.5, 20.9], [-1.59, 1.13, 20.9], [-1.55, 2.23, 22.5], [-3.17, 3.32, 22.42], [-0.09, 4.62, 24.07], [-1.54, 1.1, 24.05], [1.62, 4.89, 36.42], [-2.35, 2.64, 36.61], [0.03, 6.01, 34.42], [-0.76, 1.52, 34.46], [1.62, 4.89, 32.4], [-2.35, 2.64, 32.39], [0.03, 6.01, 30.34], [-0.76, 1.51, 30.35], [1.64, 4.91, 28.27], [-2.36, 2.66, 28.31], [-0.02, 6.0, 26.46], [-0.9, 1.59, 25.81], [-1.56, 7.14, 36.42], [-5.53, 4.89, 36.61], [-3.15, 8.26, 34.42], [-3.94, 3.76, 34.46], [-1.56, 7.14, 32.4], [-5.53, 4.89, 32.39], [-3.15, 8.26, 30.34], [-3.94, 3.77, 30.33], [-1.59, 7.13, 28.31], [-5.52, 4.91, 28.29], [-3.16, 8.29, 26.37], [-3.95, 3.78, 26.36], [0.03, 2.64, 36.42], [-0.76, 4.89, 36.61], [-1.56, 3.76, 34.42], [0.83, 3.76, 34.46], [0.03, 2.64, 32.4], [-0.76, 4.89, 32.39], [-1.56, 3.76, 30.37], [0.83, 3.76, 30.33], [0.01, 2.61, 28.29], [-0.76, 4.87, 28.34], [-1.59, 3.84, 26.26], [0.82, 3.72, 26.34], [-3.15, 4.89, 36.42], [-3.94, 7.14, 36.61], [-4.74, 6.01, 34.42], [-2.35, 6.01, 34.46], [-3.15, 4.89, 32.4], [-3.94, 7.14, 32.39], [-4.74, 6.01, 30.34], [-2.35, 6.01, 30.35], [-3.12, 4.93, 28.28], [-3.97, 7.12, 28.28], [-4.78, 6.0, 26.1], [-2.31, 6.2, 25.73]], "relaxed_positions_A": [[-1.59, 6.96, 6.82], [-3.18, 3.36, 6.59], [-3.18, 4.51, 8.15], [-1.59, 5.61, 8.19], [-1.59, 6.75, 9.8], [-3.18, 7.88, 9.77], [-3.18, 4.5, 11.36], [-1.59, 5.62, 11.36], [-1.59, 6.74, 12.95], [-3.18, 7.87, 12.95], [0.0, 4.5, 14.54], [-1.59, 5.62, 14.54], [-1.59, 6.74, 16.13], [-3.18, 3.37, 16.13], [-3.18, 4.5, 17.72], [-1.59, 5.62, 17.72], [-1.59, 6.75, 19.29], [-3.18, 7.87, 19.31], [-3.18, 4.5, 20.87], [-1.59, 5.61, 20.86], [-1.61, 6.76, 22.41], [-3.19, 7.85, 22.45], [-3.15, 4.42, 23.95], [-1.69, 5.7, 23.99], [1.59, 2.47, 6.82], [-3.18, 7.86, 6.59], [0.0, 0.02, 8.15], [-4.77, 5.61, 8.19], [1.59, 2.26, 9.8], [0.0, 3.38, 9.77], [0.0, 0.0, 11.36], [-4.77, 5.62, 11.36], [1.59, 2.25, 12.95], [0.0, 3.37, 12.95], [-3.18, 4.5, 14.54], [-4.77, 5.62, 14.54], [1.59, 2.25, 16.13], [-3.18, 7.87, 16.13], [0.0, 0.0, 17.72], [-4.77, 5.62, 17.72], [1.59, 2.25, 19.32], [0.0, 3.38, 19.32], [-0.0, 0.01, 20.89], [-4.77, 5.63, 20.92], [1.58, 2.25, 22.55], [0.01, 3.42, 22.55], [-3.11, 8.87, 24.07], [-4.73, 5.54, 24.07], [-1.59, 2.47, 6.82], [0.0, 3.36, 6.59], [0.0, 4.51, 8.15], [1.59, 5.61, 8.19], [-1.59, 2.26, 9.8], [-3.18, 3.38, 9.77], [0.0, 4.5, 11.36], [-1.59, 1.12, 11.36], [-1.59, 2.25, 12.95], [-3.18, 3.37, 12.95], [3.18, 4.5, 14.54], [1.59, 5.62, 14.54], [-1.59, 2.25, 16.13], [0.0, 3.37, 16.13], [0.0, 4.5, 17.72], [-1.59, 1.12, 17.72], [-1.59, 2.25, 19.31], [-3.18, 3.37, 19.3], [0.01, 4.5, 20.91], [-1.58, 1.13, 20.9], [-1.54, 2.24, 22.5], [-3.16, 3.31, 22.41], [-0.07, 4.64, 24.1], [-1.51, 1.1, 24.05], [1.61, 4.87, 36.46], [-2.36, 2.63, 36.66], [0.02, 6.0, 34.46], [-0.77, 1.5, 34.5], [1.61, 4.87, 32.44], [-2.36, 2.63, 32.44], [0.03, 6.0, 30.36], [-0.77, 1.5, 30.37], [1.64, 4.9, 28.27], [-2.37, 2.65, 28.34], [-0.05, 5.98, 26.49], [-0.95, 1.58, 25.83], [-1.57, 7.12, 36.46], [-5.54, 4.88, 36.66], [-3.16, 8.25, 34.46], [-3.95, 3.75, 34.5], [-1.57, 7.12, 32.44], [-5.54, 4.87, 32.44], [-3.15, 8.24, 30.34], [-3.95, 3.76, 30.35], [-1.61, 7.1, 28.3], [-5.51, 4.89, 28.29], [-3.18, 8.29, 26.39], [-3.95, 3.76, 26.34], [0.02, 2.63, 36.46], [-0.77, 4.88, 36.66], [-1.57, 3.75, 34.46], [0.81, 3.75, 34.5], [0.02, 2.63, 32.44], [-0.77, 4.87, 32.44], [-1.57, 3.74, 30.41], [0.82, 3.74, 30.35], [-0.02, 2.57, 28.26], [-0.77, 4.84, 28.38], [-1.6, 3.84, 26.29], [0.8, 3.71, 26.34], [-3.16, 4.87, 36.46], [-3.95, 7.12, 36.66], [-4.75, 6.0, 34.46], [-2.36, 6.0, 34.5], [-3.16, 4.87, 32.44], [-3.95, 7.12, 32.44], [-4.74, 6.0, 30.35], [-2.36, 6.0, 30.38], [-3.12, 4.93, 28.26], [-3.99, 7.11, 28.28], [-4.81, 5.99, 26.09], [-2.32, 6.19, 25.75]], "largest_force_eV_per_A": 0.057}, "run_times": ["structure search with the learned potential PET-MAD and D3 (120 atoms): 161 s on 16 vCPUs (Intel Xeon).", "r²SCAN+rVV10 potentials and edges of a bulk crystal in our DFT code (2 atoms): 6 s on 16 vCPUs (AMD EPYC).", "HSE06 band edges of a bulk crystal in our DFT code (2 atoms): 4 s on 16 vCPUs (AMD EPYC).", "r²SCAN+rVV10 relaxation of a slab in our DFT code, 3 runs (48 to 120 atoms): 43 to 162 s each on 16 vCPUs (AMD EPYC, Intel Xeon).", "r²SCAN+rVV10 single point of a slab in our DFT code, 3 runs (48 to 120 atoms): 36 to 165 s each on 16 vCPUs (AMD EPYC)."]}